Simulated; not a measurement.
{"property": "binding of a point defect to a dislocation", "host": "Pt", "host_structure": "fcc", "dislocation": "1/2⟨110⟩ edge dislocation", "burgers_vector": "1/2⟨110⟩, 2.77 Å long", "line": "⟨112⟩", "glide_plane": "{111}", "defect": "Pd in place of Pt", "series": ["Substitutes for Pt, and its vacancy, at the 1/2⟨110⟩ edge dislocation in Pt, by defect", "Pd in place of Pt at the dislocations of Pt, by dislocation", "Substitutional Pd at the 1/2⟨110⟩ edge dislocation in fcc elements, by host"], "definition": "The defect's energy in the perfect crystal less that at its best place found at the core, each over the same cell without it, so that a positive value means attraction. The defect is defined by the atoms added and removed, and may take any shape.", "cell": "A periodic cell of 744 atoms, 9.6 Å long along the line, has two straight dislocations of opposite sign. Each lies 25 Å from the nearest other, and the cell was strained to cancel its mean normal stresses across the line, which leaves shear stresses of up to 0.5 GPa. Like dislocations repeat every 43 Å on a glide plane, which makes a split or spread core narrower than a lone one. One dislocation takes the defect.", "method": "Plane-wave PAW DFT in our DFT code, at 0 K, with no vibrations or spin–orbit coupling. Every run has a cutoff of 330 eV (the middle of its fade, and below the program's default for many elements), with our DFT code's larger frozen core for Pt, and Gaussian smearing of 0.25 eV. PBEsol relaxed the structures, at its own lattice. The values in r²SCAN and RPBE are single points on those, scaled to each one's own volume. Each supercell's energy follows our DFT code's search for lower electronic states, magnetic ones included. The reference is a perfect supercell of 288 atoms with the same length along the line. Forces are under 0.02 eV/Å, with the atoms over 11 Å across the line from the defect held, on a 1×1×2 k-mesh that is shifted by a quarter step. Half-shifted meshes of 2×2×7 and 3×3×7 in the two cells, run from the same moments with no new search, change PBEsol's binding by +0.01 eV, which is added to each method's value. They also decide between places within 0.08 eV.", "search": "At the core the learned potential PET-MAD made 47 relaxations, from unlike sites and from random leaps. DFT relaxed 6 structures: the lowest of those and some sites picked for their strain or bonding. The perfect crystal was searched likewise, with 1 in DFT.", "known_errors": "This kind of calculation narrowly missed its check against measurements. r²SCAN gave 9 of 13 bindings within a factor of 1.5 (median error 18%), while H in Al, N in Fe, O in Ta and Ag in Al were 36 to 70% too weak. Differences between like cases had 13 of 16 signs right, but a median error of 53%, where 50% was allowed. That covers only the hosts Al, Fe, Ni, Cu, Ag, Ta and W. In a test with embedded-atom potentials, this cell bound a vacancy 16% more strongly in Al and 26% more strongly in Cu than a cell over twice as wide. In 5 DFT repeats, a line at least half as long again changed the binding by 0.015 eV (3%) on average. In 11 random cases, a search twice as wide and from another seed changed none by over 0.03 eV (3%). On nine bindings in Al, Cu, Mo and W, eight of them in smaller cells, r²SCAN in VASP differed by 0.012 eV (2%) on average, and by at most 0.035 eV (9%). On 27 in Al, Nb and Ta it differed by 0.029 eV (4%) on average, and most for Fe, whose moments differed too: by 0.12 eV (14%) in Ta, and by 0.23 eV in Nb, where our DFT code found no binding. In 58 tests of r²SCAN, PBEsol and RPBE on small cells, these settings gave forces within 0.5% of those at 600 eV with the default cores.", "binding_energy_eV": {"PBEsol": 0.03, "r²SCAN": 0.04, "RPBE": 0.05}, "agreement": "At least one is within 0.03 eV of zero, so the sign is unsure. They span 0.02 eV, or 50% of their mean size.", "by_place": {"about": "PBEsol's binding at each unlike place that it relaxed, on the relaxations' mesh, plus the finer meshes' change of the best place's binding. So the other rows can be 0.1 eV off.", "columns": ["x from the core's middle (Å)", "y", "the clean site's volume (% over the crystal's)", "nearest atoms", "binding (eV)"], "rows": [[1.0, 1.3, 8.3, "12 Pt at 2.67–3.11 Å", 0.03], [-0.5, 1.3, 8.3, "12 Pt at 2.67–3.12 Å", 0.03], [-2.1, 1.3, 8.2, "12 Pt at 2.67–3.10 Å", 0.03], [7.8, -12.2, -0.1, "12 Pt at 2.76–2.79 Å", 0.0, "between the dislocations"], [-3.1, -1.0, -1.6, "11 Pt at 2.61–2.84 Å", -0.06], [3.5, -1.0, -1.5, "11 Pt at 2.61–2.83 Å", -0.06]]}, "structures_in_PBEsol": {"about": "Of the main states. Atoms are given in Å from the guest, with z along the line, and at the core y normal to {111}. The crystal's nearest neighbours are 2.77 Å apart. A Löwdin charge depends on its basis, and suits only a comparison of the two places.", "clean_core": {"atoms_unlike_the_crystal's_by_common_neighbour_analysis_in_4.80_ang_of_line": {"hcp": 6, "other": 8}}, "at_the_core": {"ang_from_the_core's_middle": 1.7, "side": "away from the extra half-plane (stretched)", "clean_site's_Voronoi_volume_percent_over_the_crystal's": 8.3, "nearest_atoms": "12 Pt at 2.67–3.11 Å", "ang_off_its_site": 0.01, "host_atoms_that_moved_over_0.3_bonds": 0, "Lowdin_charge_e": 0.17, "moment_added_to_the_cell_muB": 0.0, "atoms": ["Pd 0.00 0.00 0.00", "Pt -0.18 -2.29 -1.36", "Pt 1.49 2.17 0.60", "Pt -1.54 2.14 0.64", "Pt -0.02 2.13 -1.77", "Pt 1.13 -2.31 1.08", "Pt 1.59 0.02 2.30", "Pt -1.56 0.01 -2.41", "Pt -1.57 0.01 2.43", "Pt -1.48 -2.28 1.03", "Pt 1.58 0.03 -2.51", "Pt -3.10 0.03 -0.05", "Pt 3.10 0.06 -0.19", "Pt 2.43 -2.27 -1.27", "Pt -0.01 2.13 3.02", "Pt -2.78 -2.29 -1.34", "Pt -0.18 -2.29 3.44", "Pt 2.97 2.23 -1.83", "Pt -3.05 2.16 -1.79"]}, "in_the_perfect_crystal": {"nearest_atoms": "12 Pt at 2.77 Å", "ang_off_its_site": 0.0, "host_atoms_that_moved_over_0.3_bonds": 0, "Lowdin_charge_e": 0.16, "moment_added_to_the_cell_muB": 0.0, "atoms": ["Pd 0.00 0.00 0.00", "Pt 2.77 0.00 0.00", "Pt -2.77 0.00 0.00", "Pt -1.38 0.00 2.40", "Pt 1.38 0.00 -2.40", "Pt 1.38 -2.26 -0.80", "Pt -1.38 2.26 0.80", "Pt 1.38 2.26 0.80", "Pt -1.38 -2.26 -0.80", "Pt 1.38 0.00 2.40", "Pt -1.38 0.00 -2.40", "Pt 0.00 2.26 -1.60", "Pt 0.00 -2.26 1.60", "Pt 2.77 2.26 -1.60", "Pt -2.77 2.26 -1.60", "Pt -2.77 -2.26 1.60", "Pt 2.77 -2.26 1.60", "Pt 0.00 2.26 3.20", "Pt 0.00 -2.26 -3.20"]}}, "run_times": ["PBEsol relaxation of the host alone in the dipole's cell, with a search for lower electronic states, in our DFT code (744 atoms): 290 s on one H100.", "a search of a defect's sites and shapes, with the learned potential PET-MAD, 2 runs (288 to 744 atoms): 200 to 211 s each on 16 vCPUs (AMD EPYC 9755).", "PBEsol relaxation of the defect in the dipole's cell, with a search for lower electronic states, in our DFT code, 6 runs (744 atoms): 234 to 254 s each on one H100.", "PBEsol single point of the host alone in the dipole's cell, on a finer mesh, in our DFT code (744 atoms): 273 s on one H100.", "PBEsol single point of the defect in the dipole's cell, on a finer mesh, in our DFT code, 3 runs (744 atoms): 175 to 299 s each on one H100.", "r²SCAN single point of the defect in the dipole's cell, with a search for lower electronic states, in our DFT code (744 atoms): 396 s on one H100.", "r²SCAN single point of the host alone in the dipole's cell, with a search for lower electronic states, in our DFT code (744 atoms): 395 s on one H100.", "RPBE single point of the defect in the dipole's cell, with a search for lower electronic states, in our DFT code (744 atoms): 223 s on one H100.", "RPBE single point of the host alone in the dipole's cell, with a search for lower electronic states, in our DFT code (744 atoms): 213 s on one H100.", "PBEsol relaxation of the host alone in the perfect supercell, with a search for lower electronic states, in our DFT code (288 atoms): 32 s on one H100.", "PBEsol relaxation of the defect in the perfect supercell, with a search for lower electronic states, in our DFT code (288 atoms): 46 s on one H100.", "PBEsol single point of the host alone in the perfect supercell, on a finer mesh, in our DFT code (288 atoms): 36 s on one H100.", "PBEsol single point of the defect in the perfect supercell, on a finer mesh, in our DFT code (288 atoms): 41 s on one H100.", "r²SCAN single point of the defect in the perfect supercell, with a search for lower electronic states, in our DFT code (288 atoms): 56 s on one H100.", "r²SCAN single point of the host alone in the perfect supercell, with a search for lower electronic states, in our DFT code (288 atoms): 52 s on one H100.", "RPBE single point of the defect in the perfect supercell, with a search for lower electronic states, in our DFT code (288 atoms): 30 s on one H100.", "RPBE single point of the host alone in the perfect supercell, with a search for lower electronic states, in our DFT code (288 atoms): 32 s on one H100."]}